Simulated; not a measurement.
{"reaction": "ScCl3 + SiH2Cl2 → ScHCl2 + SiHCl3", "what": "Exchange of ligands in the gas: Cl on Sc changes places with H on the Si of SiH2Cl2.", "about": "One reaction of two uncharged molecules in the gas. The first is a precursor for atomic layer or chemical vapour deposition, a fragment of one or the product of its earlier exchanges, and the other a co-reactant, etchant, by-product or radical that it may meet. Such reactions run where doses overlap, and are only analogues of those on a surface. The reaction was listed by rule, so the same pair may react faster in another way, and its molecules may never have been made. Each is taken as a monomer, though some, such as BH3 and many of Al's, dimerise. Formulas show which atoms are joined, and no multiple bonds.", "method": {"program": "PySCF 2.15.1, in Gaussian basis sets with density fitting. Elements beyond Kr have scalar-relativistic core potentials, and lighter ones no relativity.", "search": "The learned potential OrbMol-v2 searched each molecule's shapes, conformers and spins. It sought the path from random guesses with the bonds half made, and by drawing the free molecules together, and followed each saddle down on both sides. Isomers of one complex are taken to interconvert freely.", "structures": "The lowest few forms of each molecule and the lowest path's saddles were relaxed in ωB97X-D3(BJ), in def2-TZVP with def2-SVP on C and H. So were that path's intermediates, and the reactants' complex and the deepest one where the potential binds them by over 34 kJ/mol, in one whole spin. That functional also gave the harmonic vibrations (by finite differences), the dipoles, the Mayer bond orders and the Hirshfeld charges, whose free atoms are spherical, spin-restricted Hartree–Fock ones.", "energies": "Single points on those structures in def2-TZVPD, with no counterpoise correction. ωB97M-V is the main method, and each molecule has the spin that is lowest in it. Open shells are unrestricted, and so is a singlet saddle, pair's complex or molecule with a partly filled d shell, where ωB97X-D3(BJ) finds that lower. Those states were tested for stability only in that functional, from which the others start. The d⁰ molecules of Cr, Ru and Os were tested too, unless a doubt says otherwise, but are taken as open shells only where all four functionals prefer that by 8 kJ/mol or more, since exact exchange favours it. Other singlet molecules are restricted and untested. r²SCAN has no exact exchange, and usually puts barriers too low. Spin–orbit coupling is left out, but for the levels of free O, OH and halogen atoms, which are from separate first-order PBE0 runs in our DFT code.", "CCSD(T)": "On restricted Hartree–Fock orbitals with a frozen core, in def2-TZVPP, plus MP2's change on going to def2-QZVPP. It isn't extrapolated to a complete basis. Transition metals' outer s and p shells, and the d shells of Ga to Br and In to I, are correlated in these valence bases with no counterpoise correction, which overbinds their saddles and complexes (by up to 26 kJ/mol, or 39%, in a few tests in MP2).", "thermal_terms": "Ideal gases at 1 bar, of rigid rotors with unscaled harmonic vibrations, each in one conformer. The entropy of modes under about 100 cm⁻¹ is damped by Grimme's formula. All the methods share these terms.", "rates": "Transition-state theory from the free reactants over each saddle, with Eckart's tunnelling. That is in series with their meeting, as hard spheres 5 Å across, and with the products' parting, by detailed balance with such a meeting (or for a single product, with its falling apart at kT/h). They're forward rates, in the limit of high pressure, with any complex in a steady state. An error of 10 kJ/mol changes one eightfold at 300 °C. The shared entropies' error can be tenfold too, and isn't in the spread."}, "known_errors": ["Against measurements on small molecules, ωB97M-V missed three of our five marks. Its reaction enthalpies are off by 7 kJ/mol on average (8%) in 27 cases with no transition metal, which passed, and by 20 (24%) in 14 with one, which missed. Its 16 rates of abstraction are off threefold on average, which passed. Its 12 other rates are off twentyfold, and their changes between like cases by 106%, which missed. The worst are its only two of transition metals: Ti(NMe2)4 with NH3 is ten million times too slow, for no known reason, and Fe(CO)4 with H2, which changes spin, 20,000 times too fast. Its 20 activation energies are off by 7 kJ/mol (42%), which missed. In that order CCSD(T), which lacks that Ti case, is off by 6%, 16%, elevenfold, eightfold and 21%. Four more cases have no calculated rate. Nearly all the rates are of silanes and germanes, and none is of Mo, W, Ru, Rh or Ir, nor of an exchange between centres, a silylation, an addition to an oxo or a transfer of O.", "In 47 random cases with a rate, most of them small, a separate search from other random starts gave one over ten times higher in 1 (2%), by 300,000 times, and over ten times lower in 2.", "DFT refines only the potential's lowest saddle for a stage, unless that fails. "], "molecules": {"ScCl3": {"spin": "singlet", "reacting_bonds": ["Sc–Cl 2.27 Å, order 1.09"], "charges_e": ["Sc +0.70"], "dipole_D": 0.01, "symmetry_number": 6}, "SiH2Cl2": {"spin": "singlet", "reacting_bonds": ["Si–H 1.47 Å, order 0.94"], "charges_e": ["Si +0.35"], "dipole_D": 1.23, "symmetry_number": 2}, "ScHCl2": {"spin": "singlet", "reacting_bonds": ["Sc–H 1.79 Å, order 0.96"], "charges_e": ["Sc +0.71"], "dipole_D": 0.46, "symmetry_number": 2}, "SiHCl3": {"spin": "singlet", "reacting_bonds": ["Si–Cl 2.03 Å, order 1.22"], "charges_e": ["Si +0.35"], "dipole_D": 0.83, "symmetry_number": 3}}, "reaction_enthalpy_at_298_K_kJ_mol": {"ωB97M-V": 119.6, "PW6B95-D3(BJ)": 128.4, "PBE0-D3(BJ)": 127.6, "r²SCAN-D4": 132.8, "CCSD(T)": 132.1, "range": "13.2 kJ/mol, 10% of their mean size", "signs": "agree"}, "of_which_zero_point_kJ_mol": -6.9, "reaction_entropy_at_298_K_J_mol_K": 6.4, "ωB97M-V_reaction_free_energy_at_1_bar_kJ_mol": {"100 °C": 116.8, "200 °C": 115.5, "300 °C": 113.9, "400 °C": 112.3}, "paths": [{"whole_spin": "singlet", "tries": 64, "path": "The lowest found. A lower one may exist.", "stages": [{"saddle_between": "the reactants' complex and an intermediate with both the old and the new bonds, by descents in DFT", "imaginary_mode_cm-1": "128i", "enthalpy_over_the_free_reactants_at_298_K_kJ_mol": {"ωB97M-V": 45.8, "PW6B95-D3(BJ)": 36.1, "PBE0-D3(BJ)": 36.1, "r²SCAN-D4": 39.4, "CCSD(T)": 44.4, "range": "9.7 kJ/mol, 24% of their mean size", "signs": "agree"}, "of_which_zero_point_kJ_mol": 4.4, "entropy_at_298_K_J_mol_K": -174.0, "parting": ["Sc–Cl 2.47 Å, order 0.57", "Si–H 1.55 Å, order 0.69"], "forming": ["Sc–H 2.05 Å, order 0.22", "Si–Cl 2.32 Å, order 0.69"], "other_bonds_between_the_two": ["Sc–Si 2.84 Å, order 0.19", "Sc–Cl 2.58 Å, order 0.44"], "charge_on_the_first_reactants_atoms_e": -0.07, "structure_Å": "Sc 0.00 0.00 0.00; Cl 1.34 -0.81 1.64; Cl -2.45 -0.28 0.07; Cl 0.38 2.19 -0.44; Cl -3.24 -1.59 -2.61; Si -1.61 -1.90 -1.37; H -1.56 -3.37 -1.51; H -0.59 -1.95 -0.21; Cl -0.14 -0.78 -2.45"}, {"no_barrier": "On the potential the free products can fall together into an intermediate with both the old and the new bonds with no barrier. ωB97X-D3(BJ) single points at 18 places on that approach, from +0 to -123 kJ/mol over those molecules in their lowest spins, show none over 4 kJ/mol, though one between two of them wouldn't show, and that functional and basis tend to bind more than ωB97M-V does."}], "lowest_complexes_found": [{"what": "the reactants' complex", "enthalpy_over_the_free_reactants_at_298_K_kJ_mol": {"ωB97M-V": -66.2, "PW6B95-D3(BJ)": -66.8, "PBE0-D3(BJ)": -66.8, "r²SCAN-D4": -65.1, "range": "1.7 kJ/mol, 3% of their mean size", "signs": "agree"}, "entropy_at_298_K_J_mol_K": -147.3, "parting": ["Sc–Cl 2.30 Å, order 0.97", "Si–H 1.47 Å, order 0.94"], "forming": ["Sc–H 3.30 Å, order 0.00", "Si–Cl 3.30 Å, order 0.07"], "other_bonds_between_the_two": ["Sc–Cl 2.57 Å, order 0.40"], "charge_on_the_first_reactants_atoms_e": -0.26}, {"what": "an intermediate with both the old and the new bonds", "enthalpy_over_the_free_reactants_at_298_K_kJ_mol": {"ωB97M-V": 47.5, "PW6B95-D3(BJ)": 37.7, "PBE0-D3(BJ)": 37.6, "r²SCAN-D4": 41.6, "range": "9.9 kJ/mol, 24% of their mean size", "signs": "agree"}, "entropy_at_298_K_J_mol_K": -168.3, "parting": ["Sc–Cl 2.54 Å, order 0.48", "Si–H 1.57 Å, order 0.66"], "forming": ["Sc–H 2.01 Å, order 0.26", "Si–Cl 2.19 Å, order 0.83"], "other_bonds_between_the_two": ["Sc–Si 2.82 Å, order 0.20", "Sc–Cl 2.55 Å, order 0.48"], "charge_on_the_first_reactants_atoms_e": -0.02}]}], "rates": {"°C": [100, 200, 300, 400], "log10_rate_constant_cm3_per_molecule_and_s": {"ωB97M-V": [-25.9, -22.3, -20.0, -18.9], "PW6B95-D3(BJ)": [-27.1, -23.2, -20.7, -18.9], "PBE0-D3(BJ)": [-27.0, -23.1, -20.6, -18.8], "r²SCAN-D4": [-27.8, -23.7, -21.1, -19.2], "CCSD(T)": [-27.7, -23.6, -21.0, -19.2], "range": [1.9, 1.4, 1.1, 0.4]}, "ωB97M-V_log10_chance_per_collision": [-16.4, -12.8, -10.5, -9.4], "ωB97M-V_limited_at_300_°C_by": "the products' parting, so this is only a ceiling, and the need to line up can make the real rate far lower", "ωB97M-V_tunnelling_factor_at_the_highest_saddle": [1.0, 1.0, 1.0, 1.0]}, "run_times": ["search over shapes, conformers and spins, with the learned potential OrbMol-v2, 4 runs (4 to 5 atoms): 12 to 15 s each on 4 vCPUs (AMD EPYC, Intel Xeon).", "ωB97X-D3(BJ) relaxations and vibrations, and single points in four functionals, in PySCF, 2 runs (4 to 5 atoms): 77 to 83 s each on 8 vCPUs (AMD EPYC, Intel Xeon).", "ωB97X-D3(BJ) relaxations and vibrations, and single points in four functionals, in PySCF, 2 runs (4 to 5 atoms): 59 to 66 s each on 4 vCPUs (AMD EPYC).", "search for a reaction's path, with the learned potential OrbMol-v2 (9 atoms): 136 s on 16 vCPUs (AMD EPYC).", "ωB97X-D3(BJ) saddle search and vibrations, and single points in four functionals, in PySCF (9 atoms): 2,110 s on 8 vCPUs (Intel Xeon).", "ωB97X-D3(BJ) single points along a path, in PySCF (9 atoms): 264 s on 8 vCPUs (AMD EPYC).", "ωB97X-D3(BJ) relaxation of a complex, its vibrations, and single points in four functionals, in PySCF, 2 runs (9 atoms): 610 to 870 s each on 8 vCPUs (AMD EPYC).", "CCSD(T) in a triple-zeta basis, and MP2 in that and a quadruple-zeta one, in PySCF (9 atoms): 1,818 s on 16 vCPUs (AMD EPYC).", "CCSD(T) in a triple-zeta basis, and MP2 in that and a quadruple-zeta one, in PySCF (4 atoms): 182 s on 8 vCPUs (AMD EPYC).", "CCSD(T) in a triple-zeta basis, and MP2 in that and a quadruple-zeta one, in PySCF, 3 runs (4 to 5 atoms): 63 to 143 s each on 4 vCPUs (AMD EPYC)."]}